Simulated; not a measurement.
{"series": "Adsorption of the methylaluminium chlorides on β-Si₃N₄(0001) with 6.0 OH and 6.0 NH per nm², beyond DFT", "what_changes": "the number of Cl", "about": "These values are gathered from the members' own records, and the series may have further members that aren't given here. A pair of members is compared in the methods that have both. The methods disagree on it if two put it in opposite orders, each by more than any stated margin, and it's otherwise too close to tell if one is within that margin. Signs are counted likewise. A percentage is null where the mean size is within the margin. Agreement between methods doesn't show that they're right.", "quantities": [{"quantity": "adsorption energy, in eV", "methods_and_checks": ["Plane-wave PAW DFT, with one adsorbate in a periodic slab's cell. A learned potential proposed the poses, r²SCAN+rVV10 relaxed the best, and the other functionals took its lowest structure, which they relaxed again on metals and left as it was elsewhere, so another form may be lower in them. Each value is for the lowest structure found in which the adsorbate stays whole, counted from the clean slab and the free adsorbate, and is negative for binding. A member that reacted in every start, or in effect in its lowest structure, is missing. Reactions weren't searched for and no barrier was calculated, so a member with no remark on a lower product may be only metastable too. Members can also differ in their cell, as each one's coverage shows, and unlike surfaces in their slab's thickness and in how fully they're ended. The methods beyond DFT are single points on r²SCAN+rVV10's structures. The RPA takes the whole slab and PBEsol's orbitals, and rSE adds renormalised single excitations. A CCSD(T)-corrected value is RPA+rSE's on the slab, or failing that r²SCAN+rVV10's, plus CCSD(T)'s difference from it on a capped cluster."], "members": [{"member": "AlMe3", "note": "0.7 per nm²; Al bonded to the surface's O at 1.97 Å; counted from a metastable form of the clean slab; counted from the monomer, though its vapour can be largely dimers; in r²SCAN+rVV10 its class is unchecked against measurements; in CCSD(T) its class is unchecked against measurements", "CCSD(T)-corrected": -1.03, "RPA+rSE": -1.05, "RPA": -0.95, "r²SCAN+rVV10": -1.18, "rev-vdW-DF2": -0.98, "RPBE-D3": -0.94, "HSE06-D3": -1.2, "ωB97M-V": -1.18}, {"member": "AlMe2Cl", "note": "0.7 per nm²; Al bonded to the surface's O at 1.82 Å, hydrogen-bonded, with 1 O–H bond of the slab opened; counted from a metastable form of the clean slab; counted from the monomer, though its vapour can be largely dimers; in r²SCAN+rVV10 its class is unchecked against measurements; in CCSD(T) its class is unchecked against measurements", "CCSD(T)-corrected": -1.46, "RPA+rSE": -1.52, "RPA": -1.37, "r²SCAN+rVV10": -1.6, "rev-vdW-DF2": -1.42, "RPBE-D3": -1.32, "HSE06-D3": -1.65, "ωB97M-V": -1.57}, {"member": "AlCl3", "note": "0.7 per nm²; Al bonded to the surface's O at 1.75 Å, hydrogen-bonded, with 1 O–H bond of the slab opened; counted from a metastable form of the clean slab; counted from the monomer, though its vapour can be largely dimers; in r²SCAN+rVV10 its class is unchecked against measurements; in CCSD(T) its class is unchecked against measurements", "CCSD(T)-corrected": -2.06, "RPA+rSE": -2.09, "RPA": -2.03, "r²SCAN+rVV10": -2.22, "rev-vdW-DF2": -1.98, "RPBE-D3": -1.89, "HSE06-D3": -2.3, "ωB97M-V": -2.25}], "agreement": {"margin": 0.05, "all methods": {"on_each_member's_sign": {"agree": 3, "disagree": 0}, "on_each_pair's_order": {"agree": 3, "disagree": 0}}, "RPA+rSE against CCSD(T)-corrected": {"on_each_member's_sign": {"agree": 3, "disagree": 0}, "on_each_pair's_order": {"agree": 3, "disagree": 0}, "mean_difference": -0.0367, "mean_absolute_difference_as_percent_of_the_mean_size": 2.4, "mean_absolute_difference_in_changes_between_members_as_percent_of_their_mean_size": 3.9}, "RPA against CCSD(T)-corrected": {"on_each_member's_sign": {"agree": 3, "disagree": 0}, "on_each_pair's_order": {"agree": 3, "disagree": 0}, "mean_difference": 0.0667, "mean_absolute_difference_as_percent_of_the_mean_size": 4.4, "mean_absolute_difference_in_changes_between_members_as_percent_of_their_mean_size": 5.8}, "r²SCAN+rVV10 against CCSD(T)-corrected": {"on_each_member's_sign": {"agree": 3, "disagree": 0}, "on_each_pair's_order": {"agree": 3, "disagree": 0}, "mean_difference": -0.15, "mean_absolute_difference_as_percent_of_the_mean_size": 9.9, "mean_absolute_difference_in_changes_between_members_as_percent_of_their_mean_size": 1.9}, "rev-vdW-DF2 against CCSD(T)-corrected": {"on_each_member's_sign": {"agree": 3, "disagree": 0}, "on_each_pair's_order": {"agree": 3, "disagree": 0}, "mean_difference": 0.0567, "mean_absolute_difference_as_percent_of_the_mean_size": 3.7, "mean_absolute_difference_in_changes_between_members_as_percent_of_their_mean_size": 3.9}, "RPBE-D3 against CCSD(T)-corrected": {"on_each_member's_sign": {"agree": 3, "disagree": 0}, "on_each_pair's_order": {"agree": 3, "disagree": 0}, "mean_difference": 0.133, "mean_absolute_difference_as_percent_of_the_mean_size": 8.8, "mean_absolute_difference_in_changes_between_members_as_percent_of_their_mean_size": 7.8}, "HSE06-D3 against CCSD(T)-corrected": {"on_each_member's_sign": {"agree": 3, "disagree": 0}, "on_each_pair's_order": {"agree": 3, "disagree": 0}, "mean_difference": -0.2, "mean_absolute_difference_as_percent_of_the_mean_size": 13.2, "mean_absolute_difference_in_changes_between_members_as_percent_of_their_mean_size": 6.8}, "ωB97M-V against CCSD(T)-corrected": {"on_each_member's_sign": {"agree": 3, "disagree": 0}, "on_each_pair's_order": {"agree": 3, "disagree": 0}, "mean_difference": -0.15, "mean_absolute_difference_as_percent_of_the_mean_size": 9.9, "mean_absolute_difference_in_changes_between_members_as_percent_of_their_mean_size": 7.8}}}]}